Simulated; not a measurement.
{"formula": "AuOF", "space_group": "R-3", "property": "effective masses", "method": {"name": "r²SCAN without spin–orbit coupling or phonons, as the bare bands' conductivity masses, averaged over each edge's carriers at 300 K", "program": "The DFT code and BoltzTraP2 26.3.1"}, "notes": ["A carrier's mass is the harmonic mean over directions.", "The distance to the next band is the least at one k-point, among the states within 0.1 eV of the edge.", "Coordinates of k are in the reciprocal axes of the conventional cell.", "The remaining notes are on the crystal's structure and ground state.", "In our tests on compounds of Rh, Ir, Pd, Pt or Au with oxygen or a halogen, the gap in r²SCAN was typically 30 to 50% narrower than HSE06's, which may itself be too wide."], "caution": "Some of these results are doubtful; see the notes after them.", "values": {"electron_mass_mₑ": 2.1, "electron_masses_by_direction_mₑ": {"in the ab plane": 2.3, "along c": 1.7}, "electron_density_of_states_mass_mₑ": 3.1, "effective_density_of_conduction_states_at_300_K_per_cm3": 1.4e+20, "conduction_bottom_at": "near k = (0.06, 0.94, 0.04)", "distance_to_the_next_conduction_band_eV": 0.4, "hole_mass_mₑ": 7.6, "hole_masses_by_direction_mₑ": {"in the ab plane": 7.9, "along c": 7.2}, "hole_density_of_states_mass_mₑ": 8.9, "effective_density_of_valence_states_at_300_K_per_cm3": 6.7e+20, "valence_top_at": "near k = (0.04, 0, 0.29)", "distance_to_the_next_valence_band_eV": 0.0}, "structure": {"cell": {"a": 13.35, "c": 6.239}, "sites": [["Au", "18f", 0.0537, 0.4658, 0.1795], ["O", "18f", 0.0054, 0.5837, 0.1201], ["F", "18f", 0.0725, 0.2136, 0.7899]], "relaxed_in": "r²SCAN", "starting_structure": "a guess, made by putting other elements into another crystal's structure, and relaxing or resizing it with learned potentials"}, "ground_state": {"method": "r²SCAN", "program": "dft", "energy_above_hull_meV_per_atom": 0, "magnetic_order": "none"}, "notes_on_the_results": {"notes": ["The gap of these bands, 1.90 eV, is well under HSE06's with spin–orbit coupling, 3.24, so their edges may be other states than the real ones, or have other shapes."], "on_the_method": {"known_error": "We have no test on bands as narrow as its holes', whose masses depend strongly on the functional, and whose real carriers often hop as small polarons."}}, "run_times": {"this_property": ["r²SCAN single point with band energies, 5 runs (18 atoms, 32 k-points): from 9 s (bands at 32 k-points) to 29 s (bands at 320 k-points) on 16 vCPUs (AMD EPYC), summing to 1.7 min.", "r²SCAN single point with band energies (18 atoms, 32 k-points, bands at 2 k-points): 14 s on 4 vCPUs (AMD EPYC).", "BoltzTraP2, band interpolation and Boltzmann transport (18 atoms, 8 bands, 479 irreducible k-points): 5 s on 4 vCPUs (Intel Xeon).", "Together these used 28 vCPU-minutes."]}}